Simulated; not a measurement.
{"material": "R3m MoS₂(0001) on I-42d CuAlS₂(101)", "family": "junctions of semiconductors and insulators", "design": {"substrate": "CuAlS2", "film": "MoS2 R3m", "fit": 1}, "method": "One abrupt interface between two stoichiometric slabs in vacuum, at 0 K, with the film strained to the substrate. Indices are on the axes of each space group's standard setting. Each crystal was relaxed beforehand in r²SCAN+rVV10 in VASP. The learned potential PET-MAD ranked its faces and endings, and with D3 chose the arrangement, and but for magnetic metals and some other magnets set the film's thinning and inner displacements and each slab's far face, which DFT holds as they are. r²SCAN+rVV10 in our DFT code (PAW, 480 eV, dipole correction) relaxed up to 6 Å on each side of the interface, and the same atoms of each slab alone, for up to three pairs of endings. The values are those of the pair with the highest work of separation less the cost of its two cuts, which is the potential's less what the bare slabs gain in DFT. Band edges are those of the unstrained bulk crystals in HSE06, plus any spin–orbit shift from r²SCAN in VASP, lined up by the atoms' potentials in each slab's middle, and followed to the interface along any field there.", "check_against_measurements": {"summary": "The valence offsets were compared with published measurements on 103 pairs, whatever face was measured, and the conduction offsets on 40, many of them derived from measured gaps. They were 0.91 and 0.93 eV off (root mean square). Half of the valence offsets were within 0.38 eV, but 19 missed by over 1 eV, and the worst by 3.9 eV. Sorted afterwards, those with a face that is said to be made neutral by a partly filled plane, or with a warning of a field, did no better than predicting no change, and those with a gap of over 6 eV were about 1.2 eV off. The work and the dipole are unchecked. About a fifth of the library was added after this comparison: most of its magnets, ordered alloys and semimetals, every crystal of over 24 atoms, and those with Pr, Nd or a noble gas.", "properties": {"valence offset": {"bar": "missed, with a mean error in a change of 0.92 eV, against a bar of 0.35 and 1.76 for predicting no change", "least_change_taken_as_resolved": "0.95 eV"}, "conduction offset": {"bar": "missed, with a mean error in a change of 0.70 eV, against a bar of 0.35 and 1.42 for predicting no change", "least_change_taken_as_resolved": "0.95 eV"}}}, "known_limit": "Our DFT code often warns that a k-mesh, which is shifted off Γ, lacks the crystal's symmetry. For 107 bulk crystals with that warning, the HSE06 gaps were within 0.1 eV of VASP's. Its effect on the slabs is untested.", "warnings": ["Nothing tests how far the two crystals would react in time, or whether this interface could be grown. Other faces, endings or oxygen contents can give very different values."], "substrate": {"formula": "CuAlS2", "space_group": "I-42d", "lattice_lengths_A": [5.277, 5.277, 10.446], "face": "(101)", "cells_in_the_ending": 1, "outer_planes_before_relaxing": "Cu, S at 0.6 Å, Cu at 1.2 Å, S at 1.8 Å", "on_the_relaxed_bare_face": "each element's outermost atom lies at a depth of 0.0 Å for S, 0.5 Å for Cu and 1.9 Å for Al", "hse06_gap_eV": 3.14, "r2scan_rvv10_gap_without_spin_orbit_coupling_eV": 2.24, "spin_orbit_coupling_included": true, "bare_ionisation_energy_eV": 6.24, "bare_electron_affinity_eV": 3.11}, "film": {"formula": "MoS2", "space_group": "R3m", "lattice_lengths_A": [3.178, 3.178, 18.608], "face": "(0001)", "cells_in_the_ending": 1, "outer_planes_before_relaxing": "S, Mo at 1.6 Å", "on_the_relaxed_bare_face": "each element's outermost atom lies at a depth of 0.0 Å for S and 1.6 Å for Mo", "note": "The lattice lengths are the unstrained crystal's, and the bare levels the strained film's.", "hse06_gap_eV": 1.41, "r2scan_rvv10_gap_without_spin_orbit_coupling_eV": 1.02, "spin_orbit_coupling_included": true, "bare_ionisation_energy_eV": 5.64, "bare_electron_affinity_eV": 4.23}, "fit": "11 cells of MoS₂(0001) on 3 of CuAlS₂(101), with [10-10] along [010], in 92.6 Å² and 228 atoms; the film is strained by +0.4% and −4.1% in the plane and +1.5% along its normal", "values": {"valence_offset_eV": 0.29, "conduction_offset_eV": -1.43, "work_of_separation_J_per_m2": 0.27, "shortest_distance_across_A": 2.27, "interface_dipole_eV": -0.31, "alignment": "straddling (type I), with the lower conduction edge in MoS₂ and the higher valence edge in MoS₂"}, "standard_errors": {}, "definitions": {"valence_offset_eV": "The film's valence edge less the substrate's.", "conduction_offset_eV": "The film's conduction edge less the substrate's.", "work_of_separation_J_per_m2": "The energy to part the interface into two relaxed slabs, with the film still strained.", "shortest_distance_across_A": "The shortest distance between an atom of the substrate and one of the film.", "interface_dipole_eV": "How far joining raises the film's levels against the substrate's, from where a common vacuum level puts them."}, "search": ["the learned potential PET-MAD, with D3's dispersion, relaxed 32 placings of 2 pairs of endings, and has a work of separation of 0.30 J/m² for this one", "CuAlS₂ ends, before relaxing and in one cell of its face, in Cu, S at 0.6 Å, Cu at 1.2 Å, S at 1.8 Å", "MoS₂ ends, before relaxing and in one cell of its face, in S, Mo at 1.6 Å"], "other_endings": ["in the same DFT with CuAlS₂ ending in S, Al at 0.6 Å, S at 1.1 Å, Al at 1.7 Å, which ranks 0.04 J/m² behind: valence offset +0.93 eV, conduction offset −0.79 eV, dipole +0.06 eV and work of separation 0.23 J/m², with a bare ionisation energy of 6.51 eV for CuAlS₂ and S–S nearest across (its joined cell's furthest atom, of Al, moved 0.73 Å)"], "bonding": "shortest distance across 2.27 Å (S–Cu, the film's atom first); contacts within 1.17 times their covalent radii and 0.7 Å of both atoms' shortest: S–Cu 2.2 per nm² at 2.27–2.28 Å", "structure": {"cell_A": [[5.277, 0.0, 0.0], [-2.639, 17.555, 0.0], [0.0, 0.0, 56.0]], "symbols": "S Al S Al S Cu S Cu S Al S Al S Cu S Cu S Al S Al S Cu S Cu S Al S Al S Cu S Cu S Al S Al S Cu S Cu S Al S Al S Cu S Cu S Al S Al S Cu S Cu S Al S Al S Cu S Cu S Al S Al S Cu S Cu S Al S Al S Cu S Cu S Al S Al S Cu S Cu S Al S Al S Cu S Cu S Mo S S Mo S S Mo S S Mo S S Mo S S Mo S S Mo S S Mo S S Mo S S Mo S S Mo S S Mo S S Mo S S Mo S S Mo S S Mo S S Mo S S Mo S S Mo S S Mo S S Mo S S Mo S S Mo S S Mo S S Mo S S Mo S S Mo S S Mo S S Mo S S Mo S S Mo S S Mo S S Mo S S Mo S S Mo S S Mo S S Mo S S Mo S S Mo S S Mo S S Mo S S Mo S S Mo S S Mo S", "substrate_atoms": 96, "positions_from_the_learned_potential_A": [[1.33, 13.33, 6.9], [2.22, 14.91, 8.06], [1.31, 16.88, 7.84], [0.01, 12.68, 8.54], [-1.23, 14.49, 9.25], [0.16, 16.28, 9.7], [1.29, 12.12, 10.36], [2.6, 13.91, 10.91], [1.33, 15.71, 11.59], [2.64, 17.46, 12.13], [-1.28, 13.37, 12.72], [-0.0, 15.13, 13.31], [-1.32, 16.87, 13.87], [2.64, 12.8, 14.49], [1.28, 14.56, 15.08], [2.64, 16.32, 15.67], [-1.32, 12.24, 16.29], [-0.0, 13.99, 16.84], [-1.28, 15.75, 17.43], [-0.0, 17.51, 18.02], [1.32, 13.4, 18.58], [2.64, 15.18, 19.2], [1.3, 16.93, 19.78], [0.0, 12.86, 20.42], [-1.32, 14.65, 20.97], [0.04, 16.35, 21.56], [1.45, 12.31, 22.1], [2.73, 14.07, 22.8], [1.32, 15.79, 23.35], [-0.26, 12.08, 23.46], [-1.44, 13.52, 24.59], [-0.06, 15.2, 25.07], [1.33, 1.63, 6.9], [2.22, 3.2, 8.06], [1.31, 5.18, 7.84], [0.01, 0.97, 8.54], [4.05, 2.79, 9.25], [0.16, 4.57, 9.7], [1.29, 0.42, 10.36], [2.6, 2.21, 10.91], [1.33, 4.0, 11.59], [2.64, 5.75, 12.13], [3.99, 1.66, 12.72], [-0.0, 3.42, 13.31], [3.96, 5.17, 13.87], [2.64, 1.09, 14.49], [1.28, 2.85, 15.08], [2.64, 4.61, 15.67], [3.96, 0.54, 16.29], [-0.0, 2.28, 16.84], [3.99, 4.04, 17.43], [-0.0, 5.8, 18.02], [1.32, 1.7, 18.58], [2.64, 3.47, 19.2], [1.29, 5.22, 19.79], [-0.02, 1.15, 20.38], [3.96, 2.94, 20.97], [0.02, 4.64, 21.59], [1.42, 0.6, 22.07], [2.71, 2.34, 22.78], [1.33, 4.09, 23.38], [4.99, 0.21, 23.4], [3.81, 1.66, 24.52], [0.04, 3.19, 24.98], [3.97, 7.48, 6.9], [-0.41, 9.06, 8.06], [-1.33, 11.03, 7.84], [2.65, 6.82, 8.54], [1.41, 8.64, 9.25], [2.8, 10.43, 9.7], [3.93, 6.27, 10.36], [-0.04, 8.06, 10.91], [-1.31, 9.86, 11.59], [-0.0, 11.61, 12.13], [1.35, 7.52, 12.72], [2.64, 9.28, 13.31], [1.32, 11.02, 13.87], [-0.0, 6.94, 14.49], [3.92, 8.71, 15.08], [-0.0, 10.47, 15.67], [1.32, 6.39, 16.29], [2.64, 8.13, 16.84], [1.35, 9.89, 17.43], [2.64, 11.66, 18.02], [3.96, 7.55, 18.58], [-0.0, 9.32, 19.2], [-1.32, 11.1, 19.76], [2.64, 6.97, 20.37], [1.35, 8.78, 20.94], [2.67, 10.51, 21.53], [4.02, 6.43, 22.11], [0.08, 8.18, 22.74], [-1.18, 10.02, 23.24], [2.32, 6.15, 23.5], [1.02, 7.55, 24.61], [2.59, 8.93, 24.28], [0.13, 9.6, 49.1], [3.63, 9.6, 47.52], [0.13, 9.6, 45.95], [0.94, 8.01, 42.92], [-0.84, 8.0, 41.35], [0.94, 8.01, 39.78], [-0.82, 8.01, 36.63], [0.04, 9.6, 35.06], [-0.82, 8.01, 33.48], [-0.0, 9.6, 30.51], [3.5, 9.6, 28.94], [-0.01, 9.59, 27.36], [0.13, 12.79, 49.1], [-1.64, 12.79, 47.52], [0.13, 12.79, 45.95], [0.94, 11.2, 42.92], [-0.84, 11.2, 41.35], [0.94, 11.2, 39.78], [-0.82, 11.2, 36.63], [0.04, 12.79, 35.06], [-0.82, 11.2, 33.48], [-0.01, 12.8, 30.48], [-1.79, 12.78, 28.9], [0.0, 12.74, 27.35], [2.77, 11.2, 49.1], [0.99, 11.2, 47.52], [2.77, 11.2, 45.95], [3.58, 9.6, 42.92], [1.8, 9.6, 41.35], [3.58, 9.6, 39.78], [1.82, 9.6, 36.63], [2.68, 11.2, 35.06], [1.82, 9.6, 33.48], [2.64, 11.21, 30.5], [0.86, 11.18, 28.93], [2.63, 11.17, 27.35], [0.13, 15.98, 49.1], [-1.64, 15.98, 47.52], [0.13, 15.99, 45.95], [0.94, 14.39, 42.92], [-0.84, 14.39, 41.35], [0.94, 14.39, 39.78], [-0.82, 14.39, 36.63], [0.04, 15.98, 35.06], [-0.82, 14.39, 33.48], [-0.03, 16.0, 30.41], [-1.8, 15.97, 28.84], [-0.02, 15.94, 27.22], [2.77, 14.39, 49.1], [0.99, 14.39, 47.52], [2.77, 14.39, 45.95], [-1.7, 12.79, 42.92], [1.8, 12.79, 41.35], [-1.7, 12.79, 39.78], [1.82, 12.79, 36.63], [2.68, 14.39, 35.06], [1.82, 12.79, 33.48], [2.62, 14.41, 30.45], [0.84, 14.38, 28.88], [2.6, 14.36, 27.32], [2.77, 1.62, 49.1], [0.99, 1.62, 47.52], [2.77, 1.62, 45.95], [3.58, 0.03, 42.92], [1.8, 0.03, 41.35], [3.58, 0.03, 39.78], [1.82, 0.03, 36.63], [2.68, 1.62, 35.06], [1.82, 0.03, 33.48], [2.62, 1.6, 30.41], [0.84, 1.61, 28.85], [2.6, 1.62, 27.3], [0.13, 0.02, 49.1], [3.63, 0.02, 47.52], [0.13, 0.03, 45.95], [-1.7, 15.98, 42.92], [1.8, 15.98, 41.35], [-1.7, 15.99, 39.78], [1.82, 15.98, 36.63], [0.04, 0.03, 35.06], [1.82, 15.99, 33.48], [5.25, 0.01, 30.41], [3.48, 0.01, 28.82], [5.26, 0.02, 27.27], [2.77, 4.81, 49.1], [0.99, 4.81, 47.52], [2.77, 4.81, 45.95], [3.58, 3.22, 42.92], [1.8, 3.22, 41.35], [3.58, 3.22, 39.78], [1.82, 3.22, 36.63], [2.68, 4.81, 35.06], [1.82, 3.22, 33.48], [2.63, 4.77, 30.47], [0.86, 4.81, 28.89], [2.63, 4.84, 27.32], [0.13, 3.22, 49.1], [3.63, 3.22, 47.52], [0.13, 3.22, 45.95], [0.94, 1.62, 42.92], [4.44, 1.62, 41.35], [0.94, 1.62, 39.78], [4.46, 1.62, 36.63], [0.04, 3.22, 35.06], [4.46, 1.62, 33.48], [-0.02, 3.19, 30.43], [3.49, 3.21, 28.85], [0.01, 3.25, 27.26], [2.77, 8.0, 49.1], [0.99, 8.0, 47.52], [2.77, 8.01, 45.95], [3.58, 6.41, 42.92], [1.8, 6.41, 41.35], [3.58, 6.41, 39.78], [1.82, 6.41, 36.63], [2.68, 8.0, 35.06], [1.82, 6.41, 33.48], [2.64, 7.99, 30.51], [0.86, 8.0, 28.93], [2.65, 8.01, 27.38], [0.13, 6.41, 49.1], [3.63, 6.41, 47.52], [0.13, 6.41, 45.95], [0.94, 4.81, 42.92], [4.44, 4.81, 41.35], [0.94, 4.81, 39.78], [4.46, 4.81, 36.63], [0.04, 6.41, 35.06], [4.46, 4.81, 33.48], [-0.0, 6.38, 30.5], [3.5, 6.4, 28.93], [-0.02, 6.41, 27.37]], "relaxed_positions_A": [[1.33, 13.33, 6.9], [2.22, 14.91, 8.06], [1.31, 16.88, 7.84], [0.01, 12.68, 8.54], [-1.23, 14.49, 9.25], [0.16, 16.28, 9.7], [1.29, 12.12, 10.36], [2.6, 13.91, 10.91], [1.33, 15.71, 11.59], [2.64, 17.46, 12.13], [-1.28, 13.37, 12.72], [0.0, 15.13, 13.31], [-1.32, 16.87, 13.87], [2.64, 12.8, 14.49], [1.28, 14.56, 15.08], [2.64, 16.32, 15.67], [-1.32, 12.24, 16.29], [0.0, 13.99, 16.84], [-1.28, 15.75, 17.43], [0.0, 17.51, 18.02], [1.32, 13.4, 18.58], [2.64, 15.18, 19.2], [1.3, 16.94, 19.78], [0.01, 12.87, 20.41], [-1.32, 14.66, 20.98], [0.03, 16.36, 21.56], [1.45, 12.32, 22.11], [2.73, 14.07, 22.8], [1.32, 15.79, 23.35], [-0.24, 12.06, 23.48], [-1.43, 13.51, 24.6], [-0.07, 15.22, 25.07], [1.33, 1.63, 6.9], [2.22, 3.2, 8.06], [1.31, 5.18, 7.84], [0.01, 0.97, 8.54], [4.05, 2.79, 9.25], [0.16, 4.57, 9.7], [1.29, 0.42, 10.36], [2.6, 2.21, 10.91], [1.33, 4.0, 11.59], [2.64, 5.75, 12.13], [3.99, 1.66, 12.72], [0.0, 3.42, 13.31], [3.96, 5.17, 13.87], [2.64, 1.09, 14.49], [1.28, 2.85, 15.08], [2.64, 4.61, 15.67], [3.96, 0.54, 16.29], [0.0, 2.28, 16.84], [3.99, 4.04, 17.43], [0.0, 5.8, 18.02], [1.32, 1.7, 18.58], [2.64, 3.47, 19.2], [1.28, 5.22, 19.8], [-0.01, 1.15, 20.39], [3.96, 2.95, 20.98], [0.02, 4.64, 21.59], [1.43, 0.61, 22.08], [2.72, 2.35, 22.78], [1.34, 4.09, 23.39], [5.03, 0.2, 23.4], [3.82, 1.65, 24.53], [0.05, 3.18, 24.99], [3.97, 7.48, 6.9], [-0.41, 9.06, 8.06], [-1.33, 11.03, 7.84], [2.65, 6.82, 8.54], [1.41, 8.64, 9.25], [2.8, 10.43, 9.7], [3.93, 6.27, 10.36], [-0.04, 8.06, 10.91], [-1.31, 9.86, 11.59], [0.0, 11.61, 12.13], [1.35, 7.52, 12.72], [2.64, 9.28, 13.31], [1.32, 11.02, 13.87], [0.0, 6.94, 14.49], [3.92, 8.71, 15.08], [0.0, 10.47, 15.67], [1.32, 6.39, 16.29], [2.64, 8.13, 16.84], [1.35, 9.89, 17.43], [2.64, 11.66, 18.02], [3.96, 7.55, 18.58], [0.0, 9.32, 19.2], [-1.32, 11.1, 19.77], [2.63, 6.98, 20.37], [1.35, 8.79, 20.96], [2.67, 10.52, 21.53], [4.03, 6.44, 22.1], [0.07, 8.19, 22.73], [-1.2, 10.02, 23.26], [2.34, 6.15, 23.5], [1.01, 7.53, 24.61], [2.59, 8.9, 24.29], [0.12, 9.59, 49.2], [3.62, 9.59, 47.63], [0.12, 9.59, 46.06], [0.93, 7.99, 43.02], [-0.85, 7.99, 41.45], [0.93, 7.99, 39.88], [-0.83, 7.99, 36.73], [0.03, 9.59, 35.16], [-0.83, 7.99, 33.59], [-0.0, 9.58, 30.52], [3.5, 9.59, 28.95], [-0.01, 9.58, 27.36], [0.12, 12.78, 49.2], [-1.66, 12.78, 47.63], [0.12, 12.78, 46.06], [0.93, 11.18, 43.02], [-0.85, 11.18, 41.45], [0.93, 11.19, 39.88], [-0.83, 11.18, 36.73], [0.03, 12.78, 35.16], [-0.83, 11.19, 33.59], [-0.02, 12.8, 30.49], [-1.79, 12.78, 28.91], [-0.01, 12.73, 27.35], [2.76, 11.18, 49.2], [0.98, 11.18, 47.63], [2.76, 11.19, 46.06], [3.56, 9.59, 43.02], [1.79, 9.59, 41.45], [3.57, 9.59, 39.88], [1.8, 9.59, 36.73], [2.67, 11.18, 35.16], [1.81, 9.59, 33.59], [2.63, 11.2, 30.51], [0.86, 11.18, 28.94], [2.63, 11.16, 27.35], [0.12, 15.97, 49.2], [-1.66, 15.97, 47.63], [0.12, 15.97, 46.06], [0.93, 14.38, 43.02], [-0.85, 14.38, 41.45], [0.93, 14.38, 39.88], [-0.83, 14.38, 36.73], [0.03, 15.97, 35.16], [-0.83, 14.38, 33.59], [-0.03, 15.99, 30.41], [-1.8, 15.97, 28.84], [-0.03, 15.92, 27.23], [2.76, 14.38, 49.2], [0.98, 14.37, 47.63], [2.76, 14.38, 46.06], [-1.71, 12.78, 43.02], [1.79, 12.78, 41.45], [-1.71, 12.78, 39.88], [1.8, 12.78, 36.73], [2.67, 14.38, 35.16], [1.81, 12.78, 33.59], [2.62, 14.4, 30.45], [0.84, 14.36, 28.89], [2.6, 14.35, 27.32], [2.76, 1.61, 49.2], [0.98, 1.61, 47.63], [2.76, 1.61, 46.06], [3.56, 0.01, 43.02], [1.79, 0.01, 41.45], [3.57, 0.01, 39.88], [1.8, 0.01, 36.73], [2.67, 1.61, 35.16], [1.81, 0.01, 33.59], [2.61, 1.59, 30.41], [0.83, 1.61, 28.85], [2.59, 1.62, 27.3], [0.12, 0.01, 49.2], [3.62, 0.01, 47.63], [0.12, 0.01, 46.06], [-1.71, 15.97, 43.02], [1.79, 15.97, 41.45], [-1.71, 15.97, 39.88], [1.8, 15.97, 36.73], [0.03, 0.01, 35.16], [1.81, 15.97, 33.59], [5.24, 0.01, 30.41], [3.48, 0.01, 28.82], [5.26, 0.0, 27.26], [2.76, 4.8, 49.2], [0.98, 4.8, 47.63], [2.76, 4.8, 46.06], [3.56, 3.2, 43.02], [1.79, 3.2, 41.45], [3.57, 3.21, 39.88], [1.8, 3.2, 36.73], [2.67, 4.8, 35.16], [1.81, 3.21, 33.59], [2.63, 4.77, 30.47], [0.86, 4.8, 28.91], [2.62, 4.83, 27.31], [0.12, 3.2, 49.2], [3.62, 3.2, 47.63], [0.12, 3.21, 46.06], [0.93, 1.61, 43.02], [4.43, 1.61, 41.45], [0.93, 1.61, 39.88], [4.44, 1.61, 36.73], [0.03, 3.2, 35.16], [4.45, 1.61, 33.59], [-0.02, 3.18, 30.43], [3.48, 3.21, 28.85], [-0.0, 3.25, 27.27], [2.76, 7.99, 49.2], [0.98, 7.99, 47.63], [2.76, 7.99, 46.06], [3.56, 6.4, 43.02], [1.79, 6.4, 41.45], [3.57, 6.4, 39.88], [1.8, 6.4, 36.73], [2.67, 7.99, 35.16], [1.81, 6.4, 33.59], [2.63, 7.99, 30.52], [0.86, 7.99, 28.94], [2.64, 8.01, 27.38], [0.12, 6.4, 49.2], [3.62, 6.4, 47.63], [0.12, 6.4, 46.06], [0.93, 4.8, 43.02], [4.43, 4.8, 41.45], [0.93, 4.8, 39.88], [4.44, 4.8, 36.73], [0.03, 6.4, 35.16], [4.45, 4.8, 33.59], [-0.0, 6.38, 30.5], [3.49, 6.39, 28.94], [-0.02, 6.41, 27.37]], "largest_force_eV_per_A": 0.046}, "run_times": ["structure search with the learned potential PET-MAD and D3 (228 atoms): 370 s on 16 vCPUs (AMD EPYC).", "r²SCAN+rVV10 potentials and edges of a bulk crystal in our DFT code, 2 runs (3 to 8 atoms): 6 to 9 s each on 16 vCPUs (AMD EPYC).", "HSE06 band edges of a bulk crystal in our DFT code, 2 runs (3 to 8 atoms): 15 to 17 s each on 16 vCPUs (AMD EPYC).", "r²SCAN+rVV10 relaxation of a slab in our DFT code, 5 runs (96 to 228 atoms): 78 to 1,396 s each on 16 vCPUs (AMD EPYC, Intel Xeon).", "r²SCAN+rVV10 single point of a slab in our DFT code, 5 runs (96 to 228 atoms): 45 to 284 s each on 16 vCPUs (AMD EPYC, Intel Xeon)."]}